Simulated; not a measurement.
{"formula": "Ac2O(CN2)2", "space_group": "C2/c", "property": "orbital make-up of the electronic states", "method": {"name": "r²SCAN, with Löwdin's projections of the states", "program": "our DFT code", "known_error": "In our tests on 61 crystals, our DFT code and VASP agreed within 0.05 eV on a centre and 1 point on a share nine times in ten, but another choice of orbitals often changes a share by 10 to 60% of itself, and typically moves a centre by 0.1 eV, or by 0.3 for an early metal's d and 0.7 for a metal's p."}, "notes": ["Our DFT code projects the states on free atoms' orbitals, made orthogonal by Löwdin's method, and our own script averages over energy, so counts and shares are approximate.", "A shell's centre is the mean energy of the middle 80% of its filled states, over all its element's atoms, and its marks are the means around their 10% and 90% points. Its count includes its share of the bonds, so a formally empty shell has one too.", "What a shell has below the lowest energy that is counted, as in the 2s bands of N, O and F, is left out, so its count can be short.", "Energies are from the valence-band top, and states are counted down to −12 eV. A shell may have gaps between its marks, so its centre is a mean and needn't be a level. Weight in a distant band can pull a mark far out, and the centre too.", "The shares of the highest filled and the lowest empty state are means over any states that are degenerate with them. Those within 0.3 eV can differ, since a flatter band nearby can outweigh that state.", "The rest of the states lies in shells that aren't named, such as most elements' outer s, or in no orbital, as between the atoms. Most metals' empty p shells aren't projected on, so their neighbours' counts and shares take in part of that weight.", "The d shell of Ac is wide enough to take in part of the neighbours' states, so its weight in the filled states can be too high.", "The f shell of Ac is empty in the free atom, so its count is mixed in from other states, and its weight in the filled states depends much on the projection.", "r²SCAN puts the empty f levels of Ac too low, so their share of the lowest empty states can be too high.", "The values leave out spin–orbit coupling.", "The remaining notes are on the crystal's structure and ground state.", "The gap in r²SCAN is typically 20 to 30% too narrow, by our tests."], "values": {"filled_shells": {"Ac 6d": {"electrons_per_atom": 1.1, "centre_eV": -2.96, "lower_mark_eV": -5.6, "upper_mark_eV": -0.8}, "Ac 5f": {"electrons_per_atom": 0.4, "centre_eV": -2.4, "lower_mark_eV": -5.2, "upper_mark_eV": -0.5}, "C 2p": {"electrons_per_atom": 1.9, "centre_eV": -4.72, "lower_mark_eV": -5.4, "upper_mark_eV": -3.9}, "O 2p": {"electrons_per_atom": 4.7, "centre_eV": -1.6, "lower_mark_eV": -2.2, "upper_mark_eV": -0.7}, "N 2p": {"electrons_per_atom": 3.8, "centre_eV": -2.9, "lower_mark_eV": -5.5, "upper_mark_eV": -0.4}}, "shares_within_0.3_eV_of_the_valence_band_top_percent": {"N 2p": 78, "O 2p": 12, "Ac 5f": 3, "Ac 6d": 2, "the rest": 5}, "shares_within_0.3_eV_of_the_conduction_band_bottom_percent": {"Ac 6d": 61, "C 2p": 14, "N 2p": 13, "Ac 5f": 7, "O 2p": 2, "the rest": 5}, "shares_of_the_highest_filled_state_percent": {"N 2p": 74, "O 2p": 17, "Ac 5f": 2, "Ac 6d": 1, "the rest": 5}, "shares_of_the_lowest_empty_state_percent": {"Ac 6d": 63, "C 2p": 14, "N 2p": 12, "Ac 5f": 6, "O 2p": 1, "the rest": 4}}, "structure": {"cell": {"a": 14.002, "b": 6.484, "c": 6.274, "beta": 105.42}, "sites": [["Ac", "8f", 0.1016, 0.215, 0.0771], ["C", "8f", 0.1511, 0.2719, 0.6124], ["O", "4e", 0, 0.9766, 0.25], ["N", "8f", 0.0916, 0.3795, 0.478], ["N", "8f", 0.2066, 0.1583, 0.7466]], "relaxed_in": "r²SCAN", "starting_structure": "a guess, made by putting other elements into another crystal's structure, and relaxing or resizing it with learned potentials"}, "ground_state": {"method": "r²SCAN", "program": "our DFT code", "energy_above_hull_meV_per_atom": 0, "magnetic_order": "none"}, "run_times": {"this_property": ["Our DFT code, r²SCAN single point with density of states (18 atoms, 100 k-points, 900-point k-mesh for the density of states): 79 s on 16 vCPUs (Intel Xeon)."]}}